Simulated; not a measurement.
{"series": "Adsorption of the methylsilanes on α-cristobalite SiO₂(101) with 4.9 Si–CH₃ per nm²", "what_changes": "the number of methyl groups", "about": "These values are gathered from the members' own records, and the series may have further members that aren't given here. A pair of members is compared in the methods that have both. The methods disagree on it if two put it in opposite orders, each by more than any stated margin, and it's otherwise too close to tell if one is within that margin. Signs are counted likewise. A percentage is null where the mean size is within the margin. Agreement between methods doesn't show that they're right.", "quantities": [{"quantity": "adsorption energy, in eV", "methods_and_checks": ["Plane-wave PAW DFT, with one adsorbate in a periodic slab's cell. A learned potential proposed the poses, r²SCAN+rVV10 relaxed the best, and the other functionals took its lowest structure, which they relaxed again on metals and left as it was elsewhere, so another form may be lower in them. Each value is for the lowest structure found in which the adsorbate stays whole, counted from the clean slab and the free adsorbate, and is negative for binding. A member that reacted in every start, or in effect in its lowest structure, is missing. Reactions weren't searched for and no barrier was calculated, so a member with no remark on a lower product may be only metastable too. Members can also differ in their cell, as each one's coverage shows, and unlike surfaces in their slab's thickness and in how fully they're ended."], "members": [{"member": "SiH4", "note": "0.6 per nm²; no bond to the surface; its class is unchecked against measurements", "r²SCAN+rVV10": -0.16, "rev-vdW-DF2": -0.15, "RPBE-D3": -0.19, "HSE06-D3": -0.22, "ωB97M-V": -0.2}, {"member": "SiHMe3", "note": "0.6 per nm²; no bond to the surface; its class is unchecked against measurements", "r²SCAN+rVV10": -0.29, "rev-vdW-DF2": -0.28, "RPBE-D3": -0.36, "HSE06-D3": -0.37, "ωB97M-V": -0.35}, {"member": "SiMe4", "note": "0.6 per nm²; no bond to the surface; its class is unchecked against measurements", "r²SCAN+rVV10": -0.3, "rev-vdW-DF2": -0.28, "RPBE-D3": -0.36, "HSE06-D3": -0.37, "ωB97M-V": -0.35}], "agreement": {"margin": 0.05, "all methods": {"on_each_member's_sign": {"agree": 3, "disagree": 0}, "on_each_pair's_order": {"agree": 2, "disagree": 0, "too_close_to_tell": 1}}, "rev-vdW-DF2 against r²SCAN+rVV10": {"on_each_member's_sign": {"agree": 3, "disagree": 0}, "on_each_pair's_order": {"agree": 2, "disagree": 0, "too_close_to_tell": 1}, "mean_difference": 0.0133, "mean_absolute_difference_as_percent_of_the_mean_size": 5.3, "mean_absolute_difference_in_changes_between_members_as_percent_of_their_mean_size": 7.1}, "RPBE-D3 against r²SCAN+rVV10": {"on_each_member's_sign": {"agree": 3, "disagree": 0}, "on_each_pair's_order": {"agree": 2, "disagree": 0, "too_close_to_tell": 1}, "mean_difference": -0.0533, "mean_absolute_difference_as_percent_of_the_mean_size": 21.3, "mean_absolute_difference_in_changes_between_members_as_percent_of_their_mean_size": 28.6}, "HSE06-D3 against r²SCAN+rVV10": {"on_each_member's_sign": {"agree": 3, "disagree": 0}, "on_each_pair's_order": {"agree": 2, "disagree": 0, "too_close_to_tell": 1}, "mean_difference": -0.07, "mean_absolute_difference_as_percent_of_the_mean_size": 28.0, "mean_absolute_difference_in_changes_between_members_as_percent_of_their_mean_size": 14.3}, "ωB97M-V against r²SCAN+rVV10": {"on_each_member's_sign": {"agree": 3, "disagree": 0}, "on_each_pair's_order": {"agree": 2, "disagree": 0, "too_close_to_tell": 1}, "mean_difference": -0.05, "mean_absolute_difference_as_percent_of_the_mean_size": 20.0, "mean_absolute_difference_in_changes_between_members_as_percent_of_their_mean_size": 14.3}}}]}